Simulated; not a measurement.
{"formula": "Nb10Ge6B", "space_group": "P-31m", "property": "Bader charges", "method": {"name": "r²SCAN, with Bader's analysis of the density", "program": "our DFT code", "known_error": "In our tests on over 100 crystals, our DFT code's and VASP's mean charges of an element differed by 0.01 e in the median, and by about 0.3 e at most, in perchlorates, where our DFT code's match a calculation with all the electrons."}, "notes": ["Sites are numbered by element in the order of the structure's list, and are given only where an element's atoms differ by 0.05 e or more.", "A Bader charge is not an oxidation state: in a salt it's usually smaller, and in an alloy it also counts how the atoms share the space.", "Our own script averages the atoms' charges, and gives any maximum of the density on a bond between two like atoms of a non-metal or metalloid to those atoms.", "Electrons between the atoms, as in an electride, count as an atom's unless the density has a maximum there."], "values": {"mean_charges_e": {"Nb": 0.9, "Ge": -1.24, "B": -1.55}, "charges_of_unlike_sites_e": {"Nb1": 0.79, "Nb2": 0.75, "Nb3": 0.99}, "mean_basin_volumes_Å3": {"Nb": 14.9, "Ge": 18.6, "B": 12.2}}, "structure": {"cell": {"a": 7.696, "c": 5.324}, "sites": [["Nb", "2c", "1/3", "2/3", 0], ["Nb", "2d", "1/3", "2/3", 0.5], ["Nb", "6k", 0.2429, 0, 0.2488], ["Ge", "6k", 0.3959, 0, 0.7461], ["B", "1a", 0, 0, 0]], "relaxed_in": "r²SCAN", "starting_structure": "a guess, made by putting other elements into another crystal's structure, and relaxing or resizing it with learned potentials"}, "ground_state": {"method": "r²SCAN", "program": "our DFT code", "energy_above_hull_meV_per_atom": 0, "magnetic_order": "none"}, "run_times": {"this_property": ["Our DFT code, r²SCAN single point with Bader charges (17 atoms, 490 k-points): 15 s on 16 vCPUs (AMD EPYC)."]}}